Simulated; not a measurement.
{"formula": "MnZr4Se8", "space_group": "C2/m", "property": "altermagnetism and spin splitting", "method": {"name": "r²SCAN", "program": "dft", "known_error": "Its classing of a given order agreed with a second analysis for all 137 antiferromagnets in our tests, so it is as sure as the calculated order and structure."}, "notes": ["These values belong to the calculated collinear order, which may well not be the real one, and another order would have others.", "The remaining notes are on the crystal's structure and ground state.", "Without a U, r²SCAN can turn an insulating sulfide or selenide with moments into a metal, as r²SCAN did GaV₄S₈ in our tests, though most such metals had no gap in HSE06 either.", "r²SCAN can give a metal moments that are too large, or that the real one lacks, and can choose the wrong order."], "caution": "The crystal's structure or ground state is in some doubt; see the notes after the results.", "values": {"is_altermagnet": false, "largest_spin_moment_within_a_sphere_μB": 4.18}, "structure": {"cell": {"a": 12.674, "b": 7.558, "c": 9.076, "beta": 133.99}, "sites": [["Mn", "2a", 0, 0, 0], ["Zr", "4h", 0, 0.2581, 0.5], ["Zr", "4i", 0.255, 0, 0.005], ["Se", "4i", 0.0402, 0, 0.3323], ["Se", "4i", 0.4549, 0, 0.6661], ["Se", "8j", 0.2057, 0.2494, 0.1685]], "relaxed_in": "r²SCAN", "starting_structure": "a guess, made by putting other elements into another crystal's structure, and relaxing or resizing it with learned potentials"}, "ground_state": {"method": "r²SCAN", "program": "dft", "energy_above_hull_meV_per_atom": 0, "magnetic_order": "antiferromagnetic", "kind_of_order_is_decided_in_this_method": false}, "notes_on_the_results": {"notes": ["In the calculated order, spins are parallel out to 7.38 Å, and opposed in 2/3 of the Mn–Mn pairs at 7.55 Å and in all at 9.08 Å. The real crystal's pattern can be another.", "It isn't an altermagnet, since a translation takes one spin's atoms to the other's, which makes the two spins' bands the same at every k-point. None of the orders that were searched is one.", "The remaining notes are on the crystal's structure and ground state.", "The magnetic order is undecided, since the orders that were compared may have ended in different structures or states."]}}